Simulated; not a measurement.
{"material": "I-4 Zr₃Te(110) on P-3m1 MgO₂H₂(0001)", "family": "metals on semiconductors and insulators", "design": {"substrate": "MgO2H2", "film": "Zr3Te", "fit": 1}, "method": "One abrupt interface between two stoichiometric slabs in vacuum, at 0 K, with the film strained to the substrate. Indices are on the axes of each space group's standard setting. Each crystal was relaxed beforehand in r²SCAN+rVV10 in VASP. The learned potential PET-MAD ranked its faces and endings, and with D3 chose the arrangement, and but for magnetic metals and some other magnets set the film's thinning and inner displacements and each slab's far face, which DFT holds as they are. r²SCAN+rVV10 in our DFT code (PAW, 480 eV, dipole correction) relaxed up to 6 Å on each side of the interface, and the same atoms of each slab alone, for up to three pairs of endings. The values are those of the pair with the highest work of separation less the cost of its two cuts, which is the potential's less what the bare slabs gain in DFT. Band edges are those of the unstrained bulk crystals in HSE06, plus any spin–orbit shift from r²SCAN in VASP, lined up by the atoms' potentials in each slab's middle, and followed to the interface along any field there.", "check_against_measurements": {"summary": "The barriers were compared with published measurements on 249 pairs, whatever face was measured and with a pair's two barriers related by its measured gap, and were 0.45 eV off for electrons and 0.53 for holes (root mean square), with the largest misses on wide gaps. Their differences between two substrates under one metal beat predicting none, though for electrons only narrowly without the gaps of over 5 eV, but those between two metals on one substrate didn't: they were 0.44 eV off against 0.38, though 70% of those measured at 0.2 eV or more had the right sign. The works were compared with those of 62 pairs, mostly from liquid drops on ceramics or glass and then raised by 28% (the median by which the solid metals' calculated surface energies exceed their liquids' measured surface tensions), and were 0.76 J/m² too high on average, most of all on nitrides, SiC and diamond, and their differences were worse than predicting none (1.04 against 0.54 J/m²). The dipole is unchecked. Where two metals' barriers were calculated to differ by 0.65 eV or more, the measured difference was typically a third of that, so a ranking of metals is the calculation's, and may not hold in real contacts. The 25 electron barriers that were calculated at 0.6 eV or less, with 1.5 eV or more for holes, were 0.5 eV too low on average. About a fifth of the library was added after this comparison: most of its magnets, ordered alloys and semimetals, every crystal of over 24 atoms, and those with Pr, Nd or a noble gas. Eleven electron barriers with those metals, seven of them Cr's, were then 0.77 eV off, or 0.43 without Cr on BN, which was 2.2 eV too low. Three more were stopped unfinished.", "properties": {"electron barrier": {"bar": "missed, with an error in a change of substrate of 0.63 eV, against a bar of 0.40 and 1.31 for predicting no change", "least_change_taken_as_resolved": "0.65 eV"}, "hole barrier": {"bar": "missed, with an error in a change of substrate of 0.80 eV, against a bar of 0.40 and 1.71 for predicting no change", "least_change_taken_as_resolved": "0.8 eV"}}, "failed": {"a barrier's change between two metals on one substrate": "an error of 0.44 eV, against a bar of 0.40 and 0.38 for predicting no change", "work of separation": "an error in a change of 1.04 J/m², against a bar of 0.45 and 0.54 for predicting no change"}}, "known_limit": "Against measurements of liquid metals on crystals with a gap, this method's works of separation did worse than predicting no change. They are those of ideal, clean faces, and can be many times the measured ones, above all on diamond, SiC and nitrides.", "warnings": ["Nothing tests how far the two crystals would react in time, or whether this interface could be grown. Other faces, endings or oxygen contents can give very different values."], "caution": "Some of these results are doubtful; see the notes after them.", "substrate": {"formula": "MgO2H2", "space_group": "P-3m1", "lattice_lengths_A": [3.12, 3.12, 4.574], "face": "(0001)", "cells_in_the_ending": 1, "outer_planes_before_relaxing": "H, O at 1.0 Å, Mg at 2.0 Å", "on_the_relaxed_bare_face": "each element's outermost atom lies at a depth of 0.0 Å for H, 1.0 Å for O and 2.0 Å for Mg", "hse06_gap_eV": 6.54, "r2scan_rvv10_gap_without_spin_orbit_coupling_eV": 5.34, "spin_orbit_coupling_included": false, "bare_ionisation_energy_eV": 5.52, "bare_electron_affinity_eV": -1.02}, "film": {"formula": "Zr3Te", "space_group": "I-4", "lattice_lengths_A": [11.365, 11.365, 5.649], "face": "(110)", "cells_in_the_ending": 1, "outer_planes_before_relaxing": "Zr, Zr₂ at 1.3 Å, Zr₂ at 1.7 Å, Zr at 3.0 Å", "on_the_relaxed_bare_face": "each element's outermost atom lies at a depth of 0.0 Å for Zr and 3.3 Å for Te", "note": "The lattice lengths are the unstrained crystal's, and the bare levels the strained film's.", "bare_work_function_eV": 3.57}, "fit": "1 cell of Zr₃Te(110) on 5 of MgO₂H₂(0001), with [001] along [1-100], in 42.1 Å² and 132 atoms; the film is strained by −2.9% and −4.3% in the plane and +3.4% along its normal", "values": {"electron_barrier_eV": 1.97, "hole_barrier_eV": 4.57, "work_of_separation_J_per_m2": 1.63, "shortest_distance_across_A": 1.99, "interface_dipole_eV": 2.63}, "standard_errors": {}, "definitions": {"electron_barrier_eV": "The substrate's conduction edge less the Fermi level.", "hole_barrier_eV": "The Fermi level less the substrate's valence edge.", "work_of_separation_J_per_m2": "The energy to part the interface into two relaxed slabs, with the film still strained.", "shortest_distance_across_A": "The shortest distance between an atom of the substrate and one of the film.", "interface_dipole_eV": "How far joining raises the film's levels against the substrate's, from where a common vacuum level puts them."}, "search": ["the learned potential PET-MAD, with D3's dispersion, relaxed 48 placings of 3 pairs of endings, and has a work of separation of 1.79 J/m² for this one", "MgO₂H₂ ends, before relaxing and in one cell of its face, in H, O at 1.0 Å, Mg at 2.0 Å", "Zr₃Te ends, before relaxing and in one cell of its face, in Zr, Zr₂ at 1.3 Å, Zr₂ at 1.7 Å, Zr at 3.0 Å"], "other_endings": ["in the same DFT with Zr₃Te ending in Zr₂, ZrTe at 0.6 Å, Te at 1.2 Å, Zr at 1.8 Å, which ranks 1.12 J/m² behind: electron barrier 1.34 eV, hole barrier 5.20 eV, dipole +3.72 eV and work of separation 0.48 J/m², with a bare work function of 4.04 eV for Zr₃Te and Zr–O nearest across (its joined cell's furthest atom, of H, moved 1.13 Å; less sure, for a field in a slab and a rearranged bare slab)", "in the same DFT with Zr₃Te ending in Te, ZrTe at 0.6 Å, Zr₂ at 1.1 Å, Zr₂ at 2.8 Å, which ranks 1.35 J/m² behind: electron barrier 4.49 eV, hole barrier 2.05 eV, dipole +0.32 eV and work of separation 0.26 J/m², with a bare work function of 3.79 eV for Zr₃Te and Te–H nearest across (its joined cell's furthest atom, of Zr, moved 0.43 Å)"], "bonding": "shortest distance across 1.99 Å (Zr–O, the film's atom first); contacts within 1.17 times their covalent radii and 0.7 Å of both atoms' shortest: Zr–O 4.7 per nm² at 1.99–2.21 Å, Zr–H 7.1 per nm² at 2.01–2.08 Å", "structure": {"cell_A": [[0.0, 5.404, 0.0], [-7.799, -2.702, 0.0], [0.0, 0.0, 48.0]], "symbols": "H O Mg O H H O Mg O H H O Mg O H H O Mg O H H O Mg O H H O Mg O H H O Mg O H H O Mg O H H O Mg O H H O Mg O H H O Mg O H H O Mg O H H O Mg O H H O Mg O H H O Mg O H H O Mg O H H O Mg O H H O Mg O H H O Mg O H H O Mg O H Te Te Zr Zr Zr Zr Zr Zr Te Te Zr Zr Zr Zr Zr Zr Te Te Zr Zr Zr Zr Zr Zr Te Te Zr Zr Zr Zr Zr Zr", "substrate_atoms": 100, "positions_from_the_learned_potential_A": [[-4.67, 0.89, 6.54], [-4.67, 0.9, 7.5], [-6.23, -0.0, 8.52], [-6.23, 1.8, 9.57], [-6.24, 1.8, 10.53], [-4.68, 0.9, 11.15], [-4.68, 0.9, 12.11], [-6.24, -0.0, 13.15], [-6.24, 1.8, 14.19], [-6.24, 1.8, 15.15], [-4.68, 0.9, 15.72], [-4.68, 0.9, 16.69], [-6.24, -0.0, 17.72], [-6.24, 1.8, 18.76], [-6.23, 1.74, 19.72], [-4.65, 0.92, 20.28], [-4.68, 0.92, 21.24], [-6.23, 0.02, 22.27], [-6.19, 1.76, 23.43], [-7.72, -2.59, 25.26], [-1.55, 0.89, 6.54], [-1.55, 0.9, 7.5], [-3.12, -0.0, 8.52], [-3.11, 1.8, 9.57], [-3.12, 1.8, 10.53], [-1.56, 0.9, 11.15], [-1.56, 0.9, 12.11], [-3.12, -0.0, 13.15], [-3.12, 1.8, 14.19], [-3.12, 1.8, 15.15], [-1.56, 0.9, 15.72], [-1.56, 0.9, 16.69], [-3.12, -0.0, 17.72], [-3.12, 1.8, 18.76], [-3.03, 1.75, 19.71], [-1.4, 0.74, 20.45], [-1.52, 0.82, 21.4], [-3.17, 0.03, 22.3], [-3.14, 1.76, 23.34], [-3.11, 1.69, 24.31], [-3.11, 3.59, 6.54], [-3.11, 3.6, 7.5], [-4.68, 2.7, 8.52], [-4.67, -0.91, 9.57], [-4.68, -0.9, 10.53], [-3.12, 3.6, 11.15], [-3.12, 3.6, 12.11], [-4.68, 2.7, 13.15], [-4.68, -0.9, 14.19], [-4.68, -0.9, 15.15], [-3.12, 3.6, 15.72], [-3.12, 3.6, 16.69], [-4.68, 2.7, 17.72], [-4.68, -0.9, 18.76], [-4.75, -0.92, 19.72], [-3.16, 3.55, 20.4], [-3.08, 3.6, 21.36], [-4.69, 2.69, 22.34], [-4.67, -0.91, 23.32], [-4.89, -0.89, 24.27], [-6.23, -1.81, 6.54], [-6.23, -1.81, 7.5], [-7.79, 2.7, 8.52], [-7.79, -0.91, 9.57], [-7.8, -0.9, 10.53], [-6.24, -1.8, 11.15], [-6.24, -1.8, 12.11], [0.0, 0.0, 13.15], [0.0, 1.8, 14.19], [0.0, 1.8, 15.15], [-6.24, -1.8, 15.72], [-6.24, -1.8, 16.69], [0.0, 0.0, 17.72], [0.0, 1.8, 18.76], [-7.79, -0.78, 19.71], [-6.31, -1.87, 20.32], [-6.22, -1.79, 21.27], [-7.68, 2.74, 22.43], [-7.76, -0.87, 23.32], [-7.7, -0.65, 24.26], [-7.79, 0.89, 6.54], [-7.79, 0.9, 7.5], [-1.56, 2.7, 8.52], [-1.55, 4.5, 9.57], [-1.56, 4.5, 10.53], [0.0, 3.6, 11.15], [0.0, 3.6, 12.11], [-1.56, 2.7, 13.15], [-1.56, 4.5, 14.19], [-1.56, 4.5, 15.15], [0.0, 3.6, 15.72], [0.0, 3.6, 16.69], [-1.56, 2.7, 17.72], [-1.56, 4.5, 18.76], [-1.72, 4.47, 19.7], [-0.17, 3.83, 20.46], [-0.05, 3.67, 21.4], [-1.56, 2.65, 22.39], [-1.83, 4.3, 23.89], [-2.74, 4.01, 24.06], [-3.69, -0.02, 41.46], [-0.37, 3.05, 40.94], [-3.31, 2.68, 40.42], [-1.07, 0.32, 40.07], [-5.92, -0.99, 39.75], [-6.48, 1.58, 38.46], [-3.57, 0.34, 38.36], [-1.33, 2.84, 38.05], [-4.21, 3.07, 37.71], [-0.96, 0.13, 37.16], [-6.39, -0.9, 36.56], [-3.08, -1.03, 35.36], [-4.74, 1.46, 35.26], [-7.66, 1.48, 34.89], [-1.53, 1.67, 34.81], [-6.05, -0.86, 33.58], [-3.7, 2.87, 32.98], [-0.39, 0.41, 32.41], [-3.26, 0.17, 32.2], [-1.06, 3.09, 31.87], [-5.95, 1.56, 31.7], [-6.55, -1.11, 30.13], [-3.62, 3.06, 30.07], [-1.39, 0.27, 29.58], [-4.24, 0.38, 29.49], [-1.03, 2.99, 28.8], [-6.37, 1.84, 28.3], [-3.11, 1.67, 27.12], [-4.65, -1.2, 27.06], [-7.57, -1.21, 26.74], [-1.42, 4.35, 26.05], [-6.04, 1.64, 25.39]], "relaxed_positions_A": [[-4.67, 0.89, 6.54], [-4.67, 0.9, 7.5], [-6.23, -0.0, 8.52], [-6.23, 1.8, 9.57], [-6.24, 1.8, 10.53], [-4.68, 0.9, 11.15], [-4.68, 0.9, 12.11], [-6.24, 0.0, 13.15], [-6.24, 1.8, 14.19], [-6.24, 1.8, 15.15], [-4.68, 0.9, 15.72], [-4.68, 0.9, 16.69], [-6.24, 0.0, 17.72], [-6.24, 1.8, 18.76], [-6.22, 1.72, 19.72], [-4.62, 0.92, 20.27], [-4.67, 0.92, 21.23], [-6.22, 0.02, 22.28], [-6.2, 1.78, 23.42], [-7.74, -2.5, 25.33], [-1.55, 0.89, 6.54], [-1.55, 0.9, 7.5], [-3.12, -0.0, 8.52], [-3.11, 1.8, 9.57], [-3.12, 1.8, 10.53], [-1.56, 0.9, 11.15], [-1.56, 0.9, 12.11], [-3.12, 0.0, 13.15], [-3.12, 1.8, 14.19], [-3.12, 1.8, 15.15], [-1.56, 0.9, 15.72], [-1.56, 0.9, 16.69], [-3.12, 0.0, 17.72], [-3.12, 1.8, 18.76], [-3.04, 1.78, 19.72], [-1.45, 0.76, 20.41], [-1.53, 0.82, 21.37], [-3.16, 0.02, 22.34], [-3.13, 1.78, 23.33], [-3.16, 1.71, 24.3], [-3.11, 3.59, 6.54], [-3.11, 3.6, 7.5], [-4.68, 2.7, 8.52], [-4.67, -0.91, 9.57], [-4.68, -0.9, 10.53], [-3.12, 3.6, 11.15], [-3.12, 3.6, 12.11], [-4.68, 2.7, 13.15], [-4.68, -0.9, 14.19], [-4.68, -0.9, 15.15], [-3.12, 3.6, 15.72], [-3.12, 3.6, 16.69], [-4.68, 2.7, 17.72], [-4.68, -0.9, 18.76], [-4.75, -0.91, 19.72], [-3.14, 3.59, 20.38], [-3.07, 3.61, 21.34], [-4.68, 2.69, 22.32], [-4.69, -0.91, 23.3], [-4.93, -0.96, 24.25], [-6.23, -1.81, 6.54], [-6.23, -1.81, 7.5], [-7.79, 2.7, 8.52], [-7.79, -0.91, 9.57], [-7.8, -0.9, 10.53], [-6.24, -1.8, 11.15], [-6.24, -1.8, 12.11], [0.0, 0.0, 13.15], [0.0, 1.8, 14.19], [0.0, 1.8, 15.15], [-6.24, -1.8, 15.72], [-6.24, -1.8, 16.69], [0.0, 0.0, 17.72], [0.0, 1.8, 18.76], [-7.77, -0.82, 19.72], [-6.27, -1.89, 20.26], [-6.21, -1.79, 21.22], [-7.67, 2.74, 22.36], [-7.76, -0.89, 23.27], [-7.67, -0.88, 24.23], [-7.79, 0.89, 6.54], [-7.79, 0.9, 7.5], [-1.56, 2.7, 8.52], [-1.55, 4.5, 9.57], [-1.56, 4.5, 10.53], [0.0, 3.6, 11.15], [0.0, 3.6, 12.11], [-1.56, 2.7, 13.15], [-1.56, 4.5, 14.19], [-1.56, 4.5, 15.15], [0.0, 3.6, 15.72], [0.0, 3.6, 16.69], [-1.56, 2.7, 17.72], [-1.56, 4.5, 18.76], [-1.69, 4.48, 19.71], [-0.16, 3.78, 20.41], [-0.05, 3.65, 21.36], [-1.55, 2.65, 22.39], [-1.85, 4.31, 23.89], [-2.74, 3.93, 24.03], [-3.71, -0.01, 41.52], [-0.39, 3.06, 40.99], [-3.33, 2.7, 40.48], [-1.09, 0.33, 40.13], [-5.93, -0.98, 39.81], [-6.49, 1.59, 38.52], [-3.58, 0.36, 38.42], [-1.34, 2.85, 38.11], [-4.22, 3.09, 37.77], [-0.97, 0.14, 37.22], [-6.4, -0.88, 36.62], [-3.09, -1.02, 35.42], [-4.76, 1.47, 35.32], [-7.67, 1.49, 34.95], [-1.54, 1.68, 34.86], [-6.06, -0.85, 33.64], [-3.71, 2.88, 33.03], [-0.4, 0.43, 32.47], [-3.27, 0.19, 32.26], [-1.08, 3.11, 31.92], [-5.96, 1.58, 31.76], [-6.52, -1.08, 30.21], [-3.6, 3.08, 30.11], [-1.36, 0.3, 29.66], [-4.22, 0.4, 29.51], [-1.01, 3.03, 28.86], [-6.38, 1.86, 28.39], [-3.09, 1.72, 27.17], [-4.66, -1.19, 27.09], [-7.55, -1.2, 26.85], [-1.46, 4.4, 26.07], [-6.08, 1.68, 25.4]], "largest_force_eV_per_A": 0.059}, "notes_on_the_results": {"warnings": ["The joined cell has rearranged, moving an atom of H in MgO₂H₂ by 2.1 Å, and another search could end elsewhere.", "The crystals have begun to react or mix, and the values include that. These atoms have lost at least half of their shortest bonds to their own crystal, and are bonded to the other: 1 O of MgO₂H₂ (from H to Zr) and 1 H of MgO₂H₂ (from O to Zr)."]}, "run_times": ["structure search with the learned potential PET-MAD and D3 (132 atoms): 371 s on 16 vCPUs (Intel Xeon).", "r²SCAN+rVV10 potentials and edges of a bulk crystal in our DFT code (5 atoms): 3 s on 16 vCPUs (AMD EPYC).", "HSE06 band edges of a bulk crystal in our DFT code (5 atoms): 7 s on 16 vCPUs (AMD EPYC).", "r²SCAN+rVV10 relaxation of a slab in our DFT code, 6 runs (32 to 132 atoms): 35 to 520 s each on 16 vCPUs (AMD EPYC, Intel Xeon).", "r²SCAN+rVV10 single point of a slab in our DFT code, 6 runs (32 to 132 atoms): 32 to 256 s each on 16 vCPUs (AMD EPYC, Intel Xeon).", "r²SCAN+rVV10 relaxation of a slab in our DFT code (132 atoms): 4,119 s on 16 vCPUs (Intel Xeon).", "r²SCAN+rVV10 relaxation of a slab in our DFT code (132 atoms): 619 s on 16 vCPUs (Intel Xeon).", "r²SCAN+rVV10 single point of a slab in our DFT code (132 atoms): 1,394 s on 16 vCPUs (Intel Xeon)."]}